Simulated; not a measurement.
{"series": "Adsorption of the hydrides of group 15 on Si(111), with one H on each top Si atom", "what_changes": "the element", "about": "These values are gathered from the members' own records, and the series may have further members that aren't given here. A pair of members is compared in the methods that have both. The methods disagree on it if two put it in opposite orders, each by more than any stated margin, and it's otherwise too close to tell if one is within that margin. Signs are counted likewise. A percentage is null where the mean size is within the margin. Agreement between methods doesn't show that they're right.", "quantities": [{"quantity": "adsorption energy, in eV", "methods_and_checks": ["Plane-wave PAW DFT, with one adsorbate in a periodic slab's cell. A learned potential proposed the poses, r²SCAN+rVV10 relaxed the best, and the other functionals took its lowest structure, which they relaxed again on metals and left as it was elsewhere, so another form may be lower in them. Each value is for the lowest structure found in which the adsorbate stays whole, counted from the clean slab and the free adsorbate, and is negative for binding. A member that reacted in every start, or in effect in its lowest structure, is missing. Reactions weren't searched for and no barrier was calculated, so a member with no remark on a lower product may be only metastable too. Members can also differ in their cell, as each one's coverage shows, and unlike surfaces in their slab's thickness and in how fully they're ended."], "members": [{"member": "NH3", "note": "0.9 per nm²; no bond to the surface; its class is unchecked against measurements", "r²SCAN+rVV10": -0.13, "rev-vdW-DF2": -0.12, "RPBE-D3": -0.1, "HSE06-D3": -0.13, "ωB97M-V": -0.17}, {"member": "PH3", "note": "0.9 per nm²; no bond to the surface; its class is unchecked against measurements", "r²SCAN+rVV10": -0.12, "rev-vdW-DF2": -0.14, "RPBE-D3": -0.14, "HSE06-D3": -0.2, "ωB97M-V": -0.16}, {"member": "AsH3", "note": "0.9 per nm²; no bond to the surface; its class is unchecked against measurements", "r²SCAN+rVV10": -0.13, "rev-vdW-DF2": -0.14, "RPBE-D3": -0.15, "HSE06-D3": -0.22, "ωB97M-V": -0.17}], "agreement": {"margin": 0.05, "all methods": {"on_each_member's_sign": {"agree": 3, "disagree": 0}, "on_each_pair's_order": {"agree": 0, "disagree": 0, "too_close_to_tell": 3}}, "rev-vdW-DF2 against r²SCAN+rVV10": {"on_each_member's_sign": {"agree": 3, "disagree": 0}, "on_each_pair's_order": {"agree": 0, "disagree": 0, "too_close_to_tell": 3}, "mean_difference": -0.00667, "mean_absolute_difference_as_percent_of_the_mean_size": 10.5, "mean_absolute_difference_in_changes_between_members_as_percent_of_their_mean_size": null}, "RPBE-D3 against r²SCAN+rVV10": {"on_each_member's_sign": {"agree": 3, "disagree": 0}, "on_each_pair's_order": {"agree": 0, "disagree": 0, "too_close_to_tell": 3}, "mean_difference": -0.00333, "mean_absolute_difference_as_percent_of_the_mean_size": 18.4, "mean_absolute_difference_in_changes_between_members_as_percent_of_their_mean_size": null}, "HSE06-D3 against r²SCAN+rVV10": {"on_each_member's_sign": {"agree": 3, "disagree": 0}, "on_each_pair's_order": {"agree": 0, "disagree": 0, "too_close_to_tell": 3}, "mean_difference": -0.0567, "mean_absolute_difference_as_percent_of_the_mean_size": 44.7, "mean_absolute_difference_in_changes_between_members_as_percent_of_their_mean_size": null}, "ωB97M-V against r²SCAN+rVV10": {"on_each_member's_sign": {"agree": 3, "disagree": 0}, "on_each_pair's_order": {"agree": 0, "disagree": 0, "too_close_to_tell": 3}, "mean_difference": -0.04, "mean_absolute_difference_as_percent_of_the_mean_size": 31.6, "mean_absolute_difference_in_changes_between_members_as_percent_of_their_mean_size": null}}}]}